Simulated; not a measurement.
{"formula": "Ba2GdCmO6", "space_group": "Fm-3m", "property": "orbital make-up of the electronic states", "method": {"name": "r²SCAN, with Löwdin's projections of the states", "program": "our DFT code", "known_error": "In our tests on 61 crystals, our DFT code and VASP agreed within 0.05 eV on a centre and 1 point on a share nine times in ten, but another choice of orbitals often changes a share by 10 to 60% of itself, and typically moves a centre by 0.1 eV, or by 0.3 for an early metal's d and 0.7 for a metal's p."}, "notes": ["Our DFT code projects the states on free atoms' orbitals, made orthogonal by Löwdin's method, and our own script averages over energy, so counts and shares are approximate.", "A shell's centre is the mean energy of the middle 80% of its filled states, over all its element's atoms, and its marks are the means around their 10% and 90% points. Its count includes its share of the bonds, so a formally empty shell has one too.", "What a shell has below the lowest energy that is counted, as in the 2s bands of N, O and F, is left out, so its count can be short.", "r²SCAN puts Gd's filled 4f states about 3 eV too high, and its empty ones too low.", "Energies are from the Fermi level, and states are counted down to −12 eV, or −17 for Ba 5p. A shell may have gaps between its marks, so its centre is a mean and needn't be a level. Weight in a distant band can pull a mark far out, and the centre too.", "In reality the 5f states of Cm are much changed by spin–orbit coupling and by correlation, which are left out, so their figures are only a rough guide.", "Densities of states are of both spins, and are converged to about 5%, except beside narrow peaks and in dips. Those at the Fermi level are averaged over about 0.1 eV, so beside a steep edge they take in its tail.", "The rest of the states lies in shells that aren't named, such as most elements' outer s, or in no orbital, as between the atoms. Most metals' empty p shells aren't projected on, so their neighbours' counts and shares take in part of that weight.", "The empty d shell of Ba is projected on for the shares, and not for the counts.", "The d shells of Ba, Gd and Cm are wide enough to take in part of the neighbours' states, so their weight in the filled states and at the Fermi level can be too high.", "These states are calculated without spin–orbit coupling, which would split Ba 5p and Gd 4f.", "The remaining notes are on the crystal's structure and ground state.", "Nearly all the compounds of Cm from which the hull is built are copies of like elements' compounds, so a missing competing phase is likelier than usual.", "A partly filled 5f shell has several states in r²SCAN, and a calculation can end in one that is up to 0.1 eV per atom above the lowest, with another gap and another ranking of the magnetic orders.", "The ground state's moments on curium are the spins alone, without the orbital moments that spin–orbit coupling brings. The real moments on curium, and their order, may be quite different, or they may vanish.", "r²SCAN can choose the wrong magnetic order in a metal."], "caution": "The crystal's structure or ground state is in some doubt; see the notes after the results.", "structure": {"cell": {"a": 8.754}, "sites": [["Ba", "8c", 0.25, 0.25, 0.25], ["Gd", "4a", 0, 0, 0], ["Cm", "4b", 0.5, 0.5, 0.5], ["O", "24e", 0.2552, 0, 0]], "relaxed_in": "r²SCAN", "starting_structure": "a guess, made by putting other elements into another crystal's structure, with its cell estimated from like compounds, by learned potentials and a fit to DFT's volumes"}, "values": {"filled_shells": {"Ba 5p": {"electrons_per_atom": 5.9, "centre_eV": -12.5, "lower_mark_eV": -12.6, "upper_mark_eV": -12.4}, "Gd 5d": {"electrons_per_atom": 1.3, "centre_eV": -3.48, "lower_mark_eV": -4.4, "upper_mark_eV": -2.1}, "Gd 4f": {"electrons_per_atom": 7.0, "centre_eV": -2.9, "lower_mark_eV": -3.6, "upper_mark_eV": -2.1}, "Cm 6d": {"electrons_per_atom": 1.5, "centre_eV": -3.74, "lower_mark_eV": -4.4, "upper_mark_eV": -2.8}, "Cm 5f": {"electrons_per_atom": 6.8, "centre_eV": -2.49, "lower_mark_eV": -3.8, "upper_mark_eV": -1.0}, "O 2p": {"electrons_per_atom": 4.9, "centre_eV": -2.84, "lower_mark_eV": -4.1, "upper_mark_eV": -1.5}}, "states_at_the_fermi_level_per_eV_per_atom": 0.16, "mean_states_per_eV_per_atom_in_ranges_from_the_fermi_level": {"−1.5 to 0 eV": 0.28, "−0.3 to 0 eV": 0.17, "0 to 0.3 eV": 0.2, "0 to 1.5 eV": 0.13}, "shares_at_the_fermi_level_percent": {"O 2p": 52, "Cm 5f": 37, "Gd 4f": 3, "Gd 5d": 2, "the rest": 5}, "states_at_the_fermi_level_per_eV_per_atom_of_its_element": {"Ba 5d": 0.001, "Gd 5d": 0.036, "Gd 4f": 0.039, "Cm 6d": 0.006, "Cm 5f": 0.57, "O 2p": 0.14}}, "ground_state": {"method": "r²SCAN", "program": "our DFT code", "energy_above_hull_meV_per_atom": 34, "magnetic_order": "antiferromagnetic", "kind_of_order_is_decided_in_this_method": false}, "notes_on_the_results": {"notes": ["Within 1.5 eV of the Fermi level the density of states, per eV and atom and averaged over about 0.1 eV, is highest (1.29) at the lower end of that range. Within 1.5 eV of the Fermi level it is lowest (0.000) at +1.40 eV.", "The remaining notes are on the crystal's structure and ground state.", "The magnetic order is undecided, since the lowest states are too close to rank with confidence.", "In its magnetic order, a distortion strains the crystal by up to 1.2% and shifts atoms by up to 0.04 Å, which is averaged out in the structure that is given.", "r²SCAN puts the filled 5f levels of curium too high and the empty ones too low, which can close a gap. Such salts are usually insulators, so the real crystal may well have a gap."]}, "run_times": {"this_property": ["Our DFT code, r²SCAN single point with density of states, 2 runs (40 atoms, 108 k-points, 484-point k-mesh for the density of states, spin-polarised): 89 s to 3.1 min each on 16 vCPUs.", "Of these, the runs added for the analysis of the shells (methods run: r²SCAN) used 24 vCPU-minutes.", "Of these, the runs added for the analysis of the Fermi level (methods run: r²SCAN) used 50 vCPU-minutes.", "A calculation may also rest on runs that weren't added for it."]}}